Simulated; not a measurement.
{"formula": "Bi5Sb7", "space_group": "Cm", "property": "orbital make-up of the electronic states", "method": {"name": "r²SCAN+rVV10, with Löwdin's projections of the states", "program": "our DFT code", "known_error": "In our tests on 61 crystals, our DFT code and VASP agreed within 0.05 eV on a centre and 1 point on a share nine times in ten, but another choice of orbitals often changes a share by 10 to 60% of itself, and typically moves a centre by 0.1 eV, or by 0.3 for an early metal's d and 0.7 for a metal's p."}, "notes": ["Our DFT code projects the states on free atoms' orbitals, made orthogonal by Löwdin's method, and our own script averages over energy, so counts and shares are approximate.", "A shell's centre is the mean energy of the middle 80% of its filled states, over all its element's atoms, and its marks are the means around their 10% and 90% points. Its count includes its share of the bonds, so a formally empty shell has one too.", "Energies are from the Fermi level, and states are counted down to −17 eV. A shell may have gaps between its marks, so its centre is a mean and needn't be a level. Weight in a distant band can pull a mark far out, and the centre too.", "Densities of states are of both spins, and are converged to about 5%, except beside narrow peaks and in dips. Those at the Fermi level are averaged over about 0.1 eV, so beside a steep edge they take in its tail.", "The rest of the states lies in shells that aren't named, such as most elements' outer s, or in no orbital, as between the atoms.", "These states are calculated without spin–orbit coupling, which would split Bi 6p and Sb 5p."], "caution": "The crystal's structure or ground state is in some doubt; see the notes after the results.", "values": {"filled_shells": {"Bi 6s": {"electrons_per_atom": 1.9, "centre_eV": -11.18, "lower_mark_eV": -12.7, "upper_mark_eV": -5.7}, "Bi 6p": {"electrons_per_atom": 3.0, "centre_eV": -3.29, "lower_mark_eV": -8.0, "upper_mark_eV": -1.3}, "Sb 5s": {"electrons_per_atom": 1.8, "centre_eV": -9.26, "lower_mark_eV": -12.0, "upper_mark_eV": -4.7}, "Sb 5p": {"electrons_per_atom": 3.3, "centre_eV": -2.94, "lower_mark_eV": -7.5, "upper_mark_eV": -1.0}}, "states_at_the_fermi_level_per_eV_per_atom": 0.016, "mean_states_per_eV_per_atom_in_ranges_from_the_fermi_level": {"−1.5 to 0 eV": 0.4, "−0.3 to 0 eV": 0.074, "0 to 0.3 eV": 0.057, "0 to 1.5 eV": 0.52}, "shares_at_the_fermi_level_percent": {"Sb 5p": 53, "Bi 6p": 28, "Sb 5s": 8, "Bi 6s": 7, "the rest": 3}, "states_at_the_fermi_level_per_eV_per_atom_of_its_element": {"Bi 6s": 0.003, "Bi 6p": 0.011, "Sb 5s": 0.002, "Sb 5p": 0.015}}, "structure": {"cell": {"a": 7.64, "b": 13.244, "c": 8.19, "beta": 108.12}, "sites": [["Bi", "2a", 0, 0, 0], ["Bi", "4b", 0, 0.1666, 0.5037], ["Bi", "4b", 0.4983, 0.1676, 1], ["Sb", "2a", 0.2664, 0, 0.7989], ["Sb", "2a", 0.4994, 0, 0.4988], ["Sb", "2a", 0.7595, 0, 0.3039], ["Sb", "4b", 0.2637, 0.334, 0.7976], ["Sb", "4b", 0.2707, 0.1629, 0.3048]], "relaxed_in": "r²SCAN+rVV10", "starting_structure": "a guess, made by putting other elements into another crystal's structure, and relaxing or resizing it with learned potentials"}, "ground_state": {"method": "r²SCAN+rVV10", "program": "our DFT code", "energy_above_hull_meV_per_atom": 6, "magnetic_order": "none"}, "notes_on_the_results": {"notes": ["Within 1.5 eV of the Fermi level the density of states, per eV and atom and averaged over about 0.1 eV, is highest (0.77) at +0.75 eV. Within 1.5 eV of the Fermi level it is lowest (0.016) at the Fermi level.", "The remaining notes are on the crystal's structure and ground state.", "The ground state's bands, in r²SCAN+rVV10, touch or overlap only slightly, and that functional can close a real gap."]}, "run_times": {"this_property": ["Our DFT code, r²SCAN+rVV10 single point with density of states (12 atoms, 100 k-points, 1,089-point k-mesh for the density of states): 2.7 min on 16 vCPUs (AMD EPYC)."]}}